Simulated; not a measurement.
{"material": "Fm-3m ScAs(100) on P-3m1 Cs₂PtC₂(10-10)", "family": "metals on semiconductors and insulators", "design": {"substrate": "Cs2PtC2", "film": "ScAs", "fit": 1}, "method": "One abrupt interface between two stoichiometric slabs in vacuum, at 0 K, with the film strained to the substrate. Indices are on the axes of each space group's standard setting. Each crystal was relaxed beforehand in r²SCAN+rVV10 in VASP. The learned potential PET-MAD ranked its faces and endings, and with D3 chose the arrangement, and but for magnetic metals and some other magnets set the film's thinning and inner displacements and each slab's far face, which DFT holds as they are. r²SCAN+rVV10 in our DFT code (PAW, 480 eV, dipole correction) relaxed up to 6 Å on each side of the interface, and the same atoms of each slab alone, for up to three pairs of endings. The values are those of the pair with the highest work of separation less the cost of its two cuts, which is the potential's less what the bare slabs gain in DFT. Band edges are those of the unstrained bulk crystals in HSE06, plus any spin–orbit shift from r²SCAN in VASP, lined up by the atoms' potentials in each slab's middle, and followed to the interface along any field there.", "check_against_measurements": {"summary": "The barriers were compared with published measurements on 249 pairs, whatever face was measured and with a pair's two barriers related by its measured gap, and were 0.45 eV off for electrons and 0.53 for holes (root mean square), with the largest misses on wide gaps. Their differences between two substrates under one metal beat predicting none, though for electrons only narrowly without the gaps of over 5 eV, but those between two metals on one substrate didn't: they were 0.44 eV off against 0.38, though 70% of those measured at 0.2 eV or more had the right sign. The works were compared with those of 62 pairs, mostly from liquid drops on ceramics or glass and then raised by 28% (the median by which the solid metals' calculated surface energies exceed their liquids' measured surface tensions), and were 0.76 J/m² too high on average, most of all on nitrides, SiC and diamond, and their differences were worse than predicting none (1.04 against 0.54 J/m²). The dipole is unchecked. Where two metals' barriers were calculated to differ by 0.65 eV or more, the measured difference was typically a third of that, so a ranking of metals is the calculation's, and may not hold in real contacts. The 25 electron barriers that were calculated at 0.6 eV or less, with 1.5 eV or more for holes, were 0.5 eV too low on average. About a fifth of the library was added after this comparison: most of its magnets, ordered alloys and semimetals, every crystal of over 24 atoms, and those with Pr, Nd or a noble gas. Eleven electron barriers with those metals, seven of them Cr's, were then 0.77 eV off, or 0.43 without Cr on BN, which was 2.2 eV too low. Three more were stopped unfinished.", "properties": {"electron barrier": {"bar": "missed, with an error in a change of substrate of 0.63 eV, against a bar of 0.40 and 1.31 for predicting no change", "least_change_taken_as_resolved": "0.65 eV"}, "hole barrier": {"bar": "missed, with an error in a change of substrate of 0.80 eV, against a bar of 0.40 and 1.71 for predicting no change", "least_change_taken_as_resolved": "0.8 eV"}}, "failed": {"a barrier's change between two metals on one substrate": "an error of 0.44 eV, against a bar of 0.40 and 0.38 for predicting no change", "work of separation": "an error in a change of 1.04 J/m², against a bar of 0.45 and 0.54 for predicting no change"}}, "known_limit": "Against measurements of liquid metals on crystals with a gap, this method's works of separation did worse than predicting no change. They are those of ideal, clean faces, and can be many times the measured ones, above all on diamond, SiC and nitrides.", "warnings": ["Nothing tests how far the two crystals would react in time, or whether this interface could be grown. Other faces, endings or oxygen contents can give very different values."], "caution": "Some of these results are doubtful; see the notes after them.", "substrate": {"formula": "Cs2PtC2", "space_group": "P-3m1", "lattice_lengths_A": [5.638, 5.638, 5.199], "face": "(10-10)", "cells_in_the_ending": 1, "outer_planes_before_relaxing": "Cs, PtC₂ at 1.6 Å", "on_the_relaxed_bare_face": "each element's outermost atom lies at a depth of 0.0 Å for Cs, 1.5 Å for C and 1.5 Å for Pt", "hse06_gap_eV": 1.51, "r2scan_rvv10_gap_without_spin_orbit_coupling_eV": 1.31, "spin_orbit_coupling_included": true, "bare_ionisation_energy_eV": 1.82, "bare_electron_affinity_eV": 0.31}, "film": {"formula": "ScAs", "space_group": "Fm-3m", "lattice_lengths_A": [5.47, 5.47, 5.47], "face": "(100)", "cells_in_the_ending": 1, "outer_planes_before_relaxing": "ScAs, ScAs at 2.7 Å", "on_the_relaxed_bare_face": "each element's outermost atom lies at a depth of 0.0 Å for As and 0.2 Å for Sc", "note": "The lattice lengths are the unstrained crystal's, and the bare levels the strained film's.", "bare_work_function_eV": 4.35}, "fit": "2 cells of ScAs(100) on 1 of Cs₂PtC₂(10-10), with [010] along [0001], in 29.3 Å² and 45 atoms; the film is strained by +3.1% and −5.0% in the plane and +0.6% along its normal", "values": {"electron_barrier_eV": 1.33, "hole_barrier_eV": 0.18, "work_of_separation_J_per_m2": 0.38, "shortest_distance_across_A": 3.63, "interface_dipole_eV": 2.72}, "standard_errors": {"electron_barrier_eV": 0.2, "hole_barrier_eV": 0.2, "interface_dipole_eV": 0.2}, "definitions": {"electron_barrier_eV": "The substrate's conduction edge less the Fermi level.", "hole_barrier_eV": "The Fermi level less the substrate's valence edge.", "work_of_separation_J_per_m2": "The energy to part the interface into two relaxed slabs, with the film still strained.", "shortest_distance_across_A": "The shortest distance between an atom of the substrate and one of the film.", "interface_dipole_eV": "How far joining raises the film's levels against the substrate's, from where a common vacuum level puts them.", "standard_errors": "Rough allowances for tied endings, a field in a slab, charge in r²SCAN's bands or a semimetal's gap on the k-mesh. They aren't statistical, and leave out the method's own error."}, "search": ["the learned potential PET-MAD, with D3's dispersion, relaxed 32 placings, and has a work of separation of 0.43 J/m² for this one", "Cs₂PtC₂ ends, before relaxing and in one cell of its face, in Cs, PtC₂ at 1.6 Å", "ScAs ends, before relaxing and in one cell of its face, in ScAs, ScAs at 2.7 Å"], "other_endings": [], "bonding": "shortest distance across 3.63 Å (Sc–Cs, the film's atom first); contacts within 1.17 times their covalent radii and 0.7 Å of both atoms' shortest: Sc–Cs 3.4 per nm² at 3.63 Å, As–Cs 3.4 per nm² at 4.09 Å", "structure": {"cell_A": [[5.199, 0.0, 0.0], [0.0, 5.638, 0.0], [0.0, 0.0, 50.4]], "symbols": "Cs Pt C C Cs Cs Pt C C Cs Cs Pt C C Cs Cs Pt C C Cs Cs Pt C C Cs Sc As Sc As Sc As Sc As Sc As Sc As Sc As Sc As Sc As Sc As", "substrate_atoms": 25, "positions_from_the_learned_potential_A": [[3.61, 2.84, 6.55], [0.29, 0.01, 8.12], [3.52, 0.01, 8.15], [2.26, 0.01, 8.13], [1.43, 2.82, 9.8], [3.76, 5.64, 11.37], [0.0, 2.82, 13.0], [3.23, 2.82, 13.0], [1.96, 2.82, 13.0], [1.44, 0.0, 14.62], [3.76, 2.82, 16.25], [0.0, 0.0, 17.88], [3.23, 0.0, 17.88], [1.96, 0.0, 17.88], [1.44, 2.82, 19.51], [3.76, 5.64, 21.14], [0.0, 2.82, 22.76], [3.23, 2.82, 22.76], [1.96, 2.82, 22.76], [1.44, 5.63, 24.4], [3.74, 2.79, 26.07], [5.16, 5.6, 27.57], [3.2, 5.6, 27.6], [1.93, 5.6, 27.58], [1.38, 2.77, 29.38], [1.68, 2.88, 43.65], [1.68, 0.05, 43.85], [1.68, 0.06, 41.03], [1.68, 2.87, 41.0], [1.68, 2.87, 38.27], [1.68, 0.05, 38.27], [1.68, 0.05, 35.53], [1.68, 2.87, 35.57], [1.68, 2.88, 32.99], [1.68, 0.05, 32.66], [4.28, 0.06, 43.65], [4.28, 2.87, 43.85], [4.28, 2.87, 41.03], [4.28, 0.05, 41.0], [4.28, 0.05, 38.27], [4.28, 2.87, 38.27], [4.28, 2.87, 35.53], [4.28, 0.05, 35.53], [4.27, 0.05, 32.9], [4.28, 2.87, 32.62]], "relaxed_positions_A": [[3.61, 2.84, 6.55], [0.29, 0.01, 8.12], [3.52, 0.01, 8.15], [2.26, 0.01, 8.13], [1.43, 2.82, 9.8], [3.76, 5.64, 11.37], [0.0, 2.82, 13.0], [3.23, 2.82, 13.0], [1.96, 2.82, 13.0], [1.44, 0.0, 14.62], [3.76, 2.82, 16.25], [0.0, 0.0, 17.88], [3.23, 0.0, 17.88], [1.96, 0.0, 17.88], [1.44, 2.82, 19.51], [3.76, 5.64, 21.14], [0.0, 2.82, 22.76], [3.23, 2.82, 22.76], [1.96, 2.82, 22.76], [1.44, 5.63, 24.39], [3.75, 2.81, 26.03], [5.14, 5.62, 27.63], [3.18, 5.62, 27.65], [1.9, 5.62, 27.63], [1.5, 2.79, 29.35], [1.67, 2.88, 43.65], [1.67, 0.06, 43.84], [1.67, 0.06, 41.02], [1.67, 2.87, 41.0], [1.67, 2.87, 38.27], [1.67, 0.05, 38.27], [1.67, 0.05, 35.52], [1.67, 2.87, 35.57], [1.68, 2.87, 32.97], [1.67, 0.05, 32.67], [4.27, 0.06, 43.65], [4.27, 2.88, 43.84], [4.27, 2.88, 41.02], [4.27, 0.05, 41.0], [4.27, 0.05, 38.27], [4.27, 2.87, 38.27], [4.27, 2.87, 35.53], [4.27, 0.05, 35.53], [4.27, 0.05, 32.88], [4.27, 2.87, 32.64]], "largest_force_eV_per_A": 0.021}, "notes_on_the_results": {"warnings": ["The Fermi level has reached r²SCAN's own valence band, whose carriers hold it back, so the barriers are less sure. The edges are read just behind the relaxed atoms.", "ScAs has few states at its Fermi level, which its faces, strain or doping can therefore move, and it's calculated without spin–orbit coupling."]}, "run_times": ["structure search with the learned potential PET-MAD and D3 (45 atoms): 65 s on 16 vCPUs (AMD EPYC).", "r²SCAN+rVV10 potentials and edges of a bulk crystal in our DFT code (5 atoms): 6 s on 16 vCPUs (AMD EPYC).", "HSE06 band edges of a bulk crystal in our DFT code (5 atoms): 8 s on 16 vCPUs (AMD EPYC).", "r²SCAN+rVV10 relaxation of a slab in our DFT code, 3 runs (20 to 45 atoms): 22 to 180 s each on 16 vCPUs (AMD EPYC, Intel Xeon).", "r²SCAN+rVV10 single point of a slab in our DFT code, 3 runs (20 to 45 atoms): 79 to 365 s each on 16 vCPUs (Intel Xeon)."]}